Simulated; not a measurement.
{"material": "P4/mmm MnPt(110) on Fm-3m CaF₂(110)", "family": "metals on semiconductors and insulators", "design": {"substrate": "CaF2", "film": "MnPt", "fit": 1}, "method": "One abrupt interface between two stoichiometric slabs in vacuum, at 0 K, with the film strained to the substrate. Indices are on the axes of each space group's standard setting. Each crystal was relaxed beforehand in r²SCAN+rVV10 in VASP. The learned potential PET-MAD ranked its faces and endings, and with D3 chose the arrangement, and but for magnetic metals and some other magnets set the film's thinning and inner displacements and each slab's far face, which DFT holds as they are. r²SCAN+rVV10 in our DFT code (PAW, 480 eV, dipole correction) relaxed up to 6 Å on each side of the interface, and the same atoms of each slab alone, for up to three pairs of endings. The values are those of the pair with the highest work of separation less the cost of its two cuts, which is the potential's less what the bare slabs gain in DFT. Band edges are those of the unstrained bulk crystals in HSE06, plus any spin–orbit shift from r²SCAN in VASP, lined up by the atoms' potentials in each slab's middle, and followed to the interface along any field there.", "check_against_measurements": {"summary": "The barriers were compared with published measurements on 249 pairs, whatever face was measured and with a pair's two barriers related by its measured gap, and were 0.45 eV off for electrons and 0.53 for holes (root mean square), with the largest misses on wide gaps. Their differences between two substrates under one metal beat predicting none, though for electrons only narrowly without the gaps of over 5 eV, but those between two metals on one substrate didn't: they were 0.44 eV off against 0.38, though 70% of those measured at 0.2 eV or more had the right sign. The works were compared with those of 62 pairs, mostly from liquid drops on ceramics or glass and then raised by 28% (the median by which the solid metals' calculated surface energies exceed their liquids' measured surface tensions), and were 0.76 J/m² too high on average, most of all on nitrides, SiC and diamond, and their differences were worse than predicting none (1.04 against 0.54 J/m²). The dipole is unchecked. Where two metals' barriers were calculated to differ by 0.65 eV or more, the measured difference was typically a third of that, so a ranking of metals is the calculation's, and may not hold in real contacts. The 25 electron barriers that were calculated at 0.6 eV or less, with 1.5 eV or more for holes, were 0.5 eV too low on average. About a fifth of the library was added after this comparison: most of its magnets, ordered alloys and semimetals, every crystal of over 24 atoms, and those with Pr, Nd or a noble gas. Eleven electron barriers with those metals, seven of them Cr's, were then 0.77 eV off, or 0.43 without Cr on BN, which was 2.2 eV too low. Three more were stopped unfinished.", "properties": {"electron barrier": {"bar": "missed, with an error in a change of substrate of 0.63 eV, against a bar of 0.40 and 1.31 for predicting no change", "least_change_taken_as_resolved": "0.65 eV"}, "hole barrier": {"bar": "missed, with an error in a change of substrate of 0.80 eV, against a bar of 0.40 and 1.71 for predicting no change", "least_change_taken_as_resolved": "0.8 eV"}}, "failed": {"a barrier's change between two metals on one substrate": "an error of 0.44 eV, against a bar of 0.40 and 0.38 for predicting no change", "work of separation": "an error in a change of 1.04 J/m², against a bar of 0.45 and 0.54 for predicting no change"}}, "known_limit": "Against measurements of liquid metals on crystals with a gap, this method's works of separation did worse than predicting no change. They are those of ideal, clean faces, and can be many times the measured ones, above all on diamond, SiC and nitrides. Our DFT code often warns that a k-mesh, which is shifted off Γ, lacks the crystal's symmetry. For 107 bulk crystals with that warning, the HSE06 gaps were within 0.1 eV of VASP's. Its effect on the slabs is untested.", "warnings": ["r²SCAN often makes a magnetic metal's moments too large, as it may MnPt's.", "Nothing tests how far the two crystals would react in time, or whether this interface could be grown. Other faces, endings or oxygen contents can give very different values."], "substrate": {"formula": "CaF2", "space_group": "Fm-3m", "lattice_lengths_A": [5.427, 5.427, 5.427], "face": "(110)", "cells_in_the_ending": 1, "outer_planes_before_relaxing": "CaF₂, CaF₂ at 1.9 Å", "on_the_relaxed_bare_face": "each element's outermost atom lies at a depth of 0.0 Å for F and 0.2 Å for Ca", "hse06_gap_eV": 9.49, "r2scan_rvv10_gap_without_spin_orbit_coupling_eV": 7.94, "spin_orbit_coupling_included": false, "bare_ionisation_energy_eV": 8.77, "bare_electron_affinity_eV": -0.72}, "film": {"formula": "MnPt", "space_group": "P4/mmm", "lattice_lengths_A": [2.826, 2.826, 3.649], "face": "(110)", "cells_in_the_ending": 1, "outer_planes_before_relaxing": "MnPt, MnPt at 2.0 Å", "on_the_relaxed_bare_face": "each element's outermost atom lies at a depth of 0.0 Å for Mn and 0.2 Å for Pt", "note": "The lattice lengths are the unstrained crystal's, and the bare levels the strained film's.", "bare_work_function_eV": 4.7}, "fit": "3 cells of MnPt(110) on 2 of CaF₂(110), with [1-10] along [1-10], in 41.6 Å² and 96 atoms; the film is strained by −0.9% and −4.0% in the plane and +2.6% along its normal", "values": {"electron_barrier_eV": 3.18, "hole_barrier_eV": 6.31, "work_of_separation_J_per_m2": 0.9, "shortest_distance_across_A": 2.22, "interface_dipole_eV": 2.24}, "standard_errors": {}, "definitions": {"electron_barrier_eV": "The substrate's conduction edge less the Fermi level.", "hole_barrier_eV": "The Fermi level less the substrate's valence edge.", "work_of_separation_J_per_m2": "The energy to part the interface into two relaxed slabs, with the film still strained.", "shortest_distance_across_A": "The shortest distance between an atom of the substrate and one of the film.", "interface_dipole_eV": "How far joining raises the film's levels against the substrate's, from where a common vacuum level puts them."}, "search": ["the learned potential PET-MAD, with D3's dispersion, relaxed 32 placings, and has a work of separation of 1.26 J/m² for this one", "CaF₂ ends, before relaxing and in one cell of its face, in CaF₂, CaF₂ at 1.9 Å", "MnPt ends, before relaxing and in one cell of its face, in MnPt, MnPt at 2.0 Å", "MnPt's (110) is (100) on the fcc-like axes that are often used for it", "the potential has no spin, and was given V in place of Mn", "in the search, magnetic MnPt kept its bulk's structure throughout"], "other_endings": [], "bonding": "shortest distance across 2.22 Å (Mn–F, the film's atom first); contacts within 1.17 times their covalent radii and 0.7 Å of both atoms' shortest: Mn–F 4.8 per nm² at 2.22 Å, Pt–Ca 4.8 per nm² at 2.94 Å", "magnetism": ["bulk MnPt is antiferromagnetic, with 4.0 µB on Mn, which came lowest from 6 collinear starts in VASP's r²SCAN before it was relaxed, by 72 meV for each magnetic atom; longer and non-collinear orders weren't tried, and the real crystal's may differ", "in our DFT code's spheres, which differ from VASP's, its magnetic atoms nearest the interface have 3.9 to 4.2 µB on Mn, against 4.2 µB on Mn at the bare face; inside the slab they have 4.0 µB on Mn", "MnPt's cells are counted as magnetic ones, and its slab's moments needn't cancel", "with spins started as in the bulk, the joined cell has −0.9 µB, and its parts −0.1"], "moments_of_the_structures_atoms_bohr_magnetons": [-0.0, -0.0, 0.0, -0.0, 0.0, 0.0, 0.0, -0.0, -0.0, -0.0, -0.0, -0.0, -0.0, -0.0, 0.0, -0.0, -0.0, -0.0, 0.0, -0.0, -0.0, 0.0, -0.0, -0.0, 0.0, -0.0, -0.0, -0.02, 0.0, 0.01, -0.0, 0.0, 0.0, 0.0, 0.0, 0.0, -0.0, -0.0, -0.0, 0.0, -0.0, -0.0, -0.0, -0.0, -0.0, -0.0, -0.0, -0.0, 0.0, -0.0, -0.0, 0.0, 0.0, 0.0, 0.0, -0.0, -0.0, -0.02, 0.02, 0.02, -0.08, -4.16, 3.99, 0.02, -0.06, -3.97, 3.95, 0.02, -0.1, -3.99, 3.88, 0.04, -0.08, -4.16, 3.99, 0.02, -0.06, -3.97, 3.95, 0.02, -0.1, -4.0, 4.16, 0.04, -0.08, -4.16, 3.99, 0.02, -0.05, -3.97, 3.95, 0.03, -0.06, -3.99, 3.88, 0.01], "structure": {"cell_A": [[3.837, 0.0, 0.0], [0.0, 10.854, 0.0], [0.0, 0.0, 44.8]], "symbols": "Ca F F Ca F F Ca F F Ca F F Ca F F Ca F F Ca F F Ca F F Ca F F Ca F F Ca F F Ca F F Ca F F Ca F F Ca F F Ca F F Ca F F Ca F F Ca F F Ca F F Pt Mn Mn Pt Pt Mn Mn Pt Pt Mn Mn Pt Pt Mn Mn Pt Pt Mn Mn Pt Pt Mn Mn Pt Pt Mn Mn Pt Pt Mn Mn Pt Pt Mn Mn Pt", "substrate_atoms": 60, "positions_from_the_learned_potential_A": [[1.92, 2.71, 7.45], [0.0, 4.0, 7.27], [0.0, 1.43, 7.26], [0.0, 10.85, 9.12], [1.92, 1.35, 9.23], [1.92, 4.08, 9.23], [1.92, 2.71, 11.15], [0.0, 4.07, 11.11], [0.0, 1.35, 11.11], [0.0, 0.0, 13.04], [1.92, 1.36, 13.04], [1.92, 4.07, 13.04], [1.92, 2.71, 14.96], [0.0, 4.07, 14.96], [0.0, 1.36, 14.96], [0.0, 0.0, 16.88], [1.92, 1.36, 16.88], [1.92, 4.07, 16.88], [1.92, 2.71, 18.8], [0.0, 4.07, 18.8], [0.0, 1.36, 18.8], [0.0, 0.01, 20.66], [1.92, 1.32, 20.67], [1.92, 4.1, 20.67], [1.92, 2.71, 22.55], [0.0, 4.07, 22.53], [0.0, 1.35, 22.53], [0.0, 0.21, 24.52], [1.92, 1.35, 24.37], [1.92, 4.07, 24.37], [1.92, 8.14, 7.45], [0.0, 9.43, 7.27], [0.0, 6.85, 7.26], [0.0, 5.43, 9.12], [1.92, 6.78, 9.23], [1.92, 9.5, 9.23], [1.92, 8.14, 11.15], [0.0, 9.5, 11.11], [0.0, 6.78, 11.11], [0.0, 5.43, 13.04], [1.92, 6.78, 13.04], [1.92, 9.5, 13.04], [1.92, 8.14, 14.96], [0.0, 9.5, 14.96], [0.0, 6.78, 14.96], [0.0, 5.43, 16.88], [1.92, 6.78, 16.88], [1.92, 9.5, 16.88], [1.92, 8.14, 18.8], [0.0, 9.5, 18.8], [0.0, 6.78, 18.8], [3.84, 5.41, 20.67], [1.92, 6.81, 20.86], [1.92, 9.47, 20.86], [1.92, 8.14, 22.73], [0.0, 9.46, 22.91], [3.83, 6.82, 22.9], [0.0, 5.22, 24.52], [1.92, 6.56, 25.26], [1.92, 9.73, 25.26], [1.92, 0.92, 37.54], [0.0, 9.96, 37.54], [1.92, 9.96, 35.48], [0.0, 0.92, 35.48], [1.92, 0.92, 33.43], [0.0, 9.96, 33.43], [1.92, 9.96, 31.38], [0.0, 0.92, 31.38], [1.92, 0.92, 29.33], [0.0, 9.96, 29.33], [1.92, 9.96, 27.28], [0.0, 0.92, 27.28], [1.92, 4.54, 37.54], [0.0, 2.73, 37.54], [1.92, 2.73, 35.48], [0.0, 4.54, 35.48], [1.92, 4.54, 33.43], [0.0, 2.73, 33.43], [1.92, 2.73, 31.38], [0.0, 4.54, 31.38], [1.92, 4.54, 29.33], [0.0, 2.73, 29.33], [1.92, 2.73, 27.28], [0.0, 4.54, 27.28], [1.92, 8.16, 37.54], [0.0, 6.35, 37.54], [1.92, 6.35, 35.48], [0.0, 8.16, 35.48], [1.92, 8.16, 33.43], [0.0, 6.35, 33.43], [1.92, 6.35, 31.38], [0.0, 8.16, 31.38], [1.92, 8.16, 29.33], [0.0, 6.35, 29.33], [1.92, 6.35, 27.28], [0.0, 8.16, 27.28]], "relaxed_positions_A": [[1.92, 2.71, 7.45], [0.0, 4.0, 7.27], [0.0, 1.43, 7.26], [0.0, 10.85, 9.12], [1.92, 1.35, 9.23], [1.92, 4.08, 9.23], [1.92, 2.71, 11.15], [0.0, 4.07, 11.11], [0.0, 1.35, 11.11], [0.0, 0.0, 13.04], [1.92, 1.36, 13.04], [1.92, 4.07, 13.04], [1.92, 2.71, 14.96], [0.0, 4.07, 14.96], [0.0, 1.36, 14.96], [0.0, 0.0, 16.88], [1.92, 1.36, 16.88], [1.92, 4.07, 16.88], [1.92, 2.71, 18.8], [0.0, 4.07, 18.8], [0.0, 1.36, 18.8], [-0.0, -0.04, 20.69], [1.92, 1.32, 20.65], [1.92, 4.11, 20.65], [1.92, 2.71, 22.52], [-0.0, 4.05, 22.5], [-0.0, 1.37, 22.5], [-0.0, 0.17, 24.43], [1.92, 1.43, 24.38], [1.92, 3.99, 24.39], [1.92, 8.14, 7.45], [0.0, 9.43, 7.27], [0.0, 6.85, 7.26], [0.0, 5.43, 9.12], [1.92, 6.78, 9.23], [1.92, 9.5, 9.23], [1.92, 8.14, 11.15], [0.0, 9.5, 11.11], [0.0, 6.78, 11.11], [0.0, 5.43, 13.04], [1.92, 6.78, 13.04], [1.92, 9.5, 13.04], [1.92, 8.14, 14.96], [0.0, 9.5, 14.96], [0.0, 6.78, 14.96], [0.0, 5.43, 16.88], [1.92, 6.78, 16.88], [1.92, 9.5, 16.88], [1.92, 8.14, 18.8], [0.0, 9.5, 18.8], [0.0, 6.78, 18.8], [3.84, 5.47, 20.69], [1.92, 6.82, 20.77], [1.92, 9.47, 20.77], [1.92, 8.14, 22.82], [-0.0, 9.49, 22.71], [3.84, 6.79, 22.71], [-0.0, 5.26, 24.43], [1.92, 6.62, 24.75], [1.92, 9.66, 24.75], [1.92, 0.91, 37.4], [-0.0, 9.95, 37.4], [1.92, 9.95, 35.35], [-0.0, 0.91, 35.35], [1.92, 0.91, 33.3], [-0.0, 9.95, 33.3], [1.92, 9.96, 31.22], [-0.0, 0.91, 31.27], [1.92, 0.92, 29.21], [-0.0, 9.96, 29.18], [1.92, 9.99, 26.94], [-0.0, 0.95, 27.26], [1.92, 4.53, 37.4], [-0.0, 2.72, 37.4], [1.92, 2.72, 35.35], [-0.0, 4.53, 35.35], [1.92, 4.53, 33.3], [-0.0, 2.72, 33.3], [1.92, 2.72, 31.22], [-0.0, 4.53, 31.27], [1.92, 4.52, 29.21], [-0.0, 2.72, 29.19], [1.92, 2.72, 26.49], [-0.0, 4.48, 27.27], [1.92, 8.14, 37.4], [-0.0, 6.34, 37.4], [1.92, 6.34, 35.35], [-0.0, 8.14, 35.35], [1.92, 8.14, 33.3], [-0.0, 6.34, 33.3], [1.92, 6.33, 31.22], [-0.0, 8.14, 31.26], [1.92, 8.14, 29.22], [-0.0, 6.33, 29.18], [1.92, 6.3, 26.94], [-0.0, 8.14, 27.3]], "largest_force_eV_per_A": 0.068}, "run_times": ["structure search with the learned potential PET-MAD and D3 (96 atoms): 174 s on 16 vCPUs (AMD EPYC).", "r²SCAN+rVV10 potentials and edges of a bulk crystal in our DFT code (3 atoms): 9 s on 16 vCPUs (Intel Xeon).", "HSE06 band edges of a bulk crystal in our DFT code (3 atoms): 5 s on 16 vCPUs (Intel Xeon).", "r²SCAN+rVV10 relaxation of a slab in our DFT code, 3 runs (36 to 96 atoms): 46 to 1,183 s each on 16 vCPUs (AMD EPYC).", "r²SCAN+rVV10 single point of a slab in our DFT code (96 atoms): 400 s on 60 vCPUs (Intel Xeon).", "r²SCAN+rVV10 single point of a slab in our DFT code, 2 runs (36 to 60 atoms): 35 to 36 s each on 16 vCPUs (AMD EPYC)."]}